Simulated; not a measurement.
{"material": "Fm-3m CaSe(100) on P4₂/mnm MgF₂(100)", "family": "junctions of semiconductors and insulators", "design": {"substrate": "MgF2", "film": "CaSe", "fit": 1}, "method": "One abrupt interface between two stoichiometric slabs in vacuum, at 0 K, with the film strained to the substrate. Indices are on the axes of each space group's standard setting. Each crystal was relaxed beforehand in r²SCAN+rVV10 in VASP. The learned potential PET-MAD ranked its faces and endings, and with D3 chose the arrangement, and but for magnetic metals and some other magnets set the film's thinning and inner displacements and each slab's far face, which DFT holds as they are. r²SCAN+rVV10 in our DFT code (PAW, 480 eV, dipole correction) relaxed up to 6 Å on each side of the interface, and the same atoms of each slab alone, for up to three pairs of endings. The values are those of the pair with the highest work of separation less the cost of its two cuts, which is the potential's less what the bare slabs gain in DFT. Band edges are those of the unstrained bulk crystals in HSE06, plus any spin–orbit shift from r²SCAN in VASP, lined up by the atoms' potentials in each slab's middle, and followed to the interface along any field there.", "check_against_measurements": {"summary": "The valence offsets were compared with published measurements on 103 pairs, whatever face was measured, and the conduction offsets on 40, many of them derived from measured gaps. They were 0.91 and 0.93 eV off (root mean square). Half of the valence offsets were within 0.38 eV, but 19 missed by over 1 eV, and the worst by 3.9 eV. Sorted afterwards, those with a face that is said to be made neutral by a partly filled plane, or with a warning of a field, did no better than predicting no change, and those with a gap of over 6 eV were about 1.2 eV off. The work and the dipole are unchecked. About a fifth of the library was added after this comparison: most of its magnets, ordered alloys and semimetals, every crystal of over 24 atoms, and those with Pr, Nd or a noble gas.", "properties": {"valence offset": {"bar": "missed, with a mean error in a change of 0.92 eV, against a bar of 0.35 and 1.76 for predicting no change", "least_change_taken_as_resolved": "0.95 eV"}, "conduction offset": {"bar": "missed, with a mean error in a change of 0.70 eV, against a bar of 0.35 and 1.42 for predicting no change", "least_change_taken_as_resolved": "0.95 eV"}}}, "known_limit": "Our DFT code often warns that a k-mesh, which is shifted off Γ, lacks the crystal's symmetry. For 107 bulk crystals with that warning, the HSE06 gaps were within 0.1 eV of VASP's. Its effect on the slabs is untested.", "warnings": ["Nothing tests how far the two crystals would react in time, or whether this interface could be grown. Other faces, endings or oxygen contents can give very different values."], "caution": "Some of these results are doubtful; see the notes after them.", "substrate": {"formula": "MgF2", "space_group": "P4_2/mnm", "lattice_lengths_A": [4.586, 4.586, 3.027], "face": "(100)", "cells_in_the_ending": 1, "outer_planes_before_relaxing": "F, Mg at 0.9 Å, F at 1.8 Å, F at 2.3 Å", "on_the_relaxed_bare_face": "each element's outermost atom lies at a depth of 0.0 Å for F and 1.0 Å for Mg", "hse06_gap_eV": 9.63, "r2scan_rvv10_gap_without_spin_orbit_coupling_eV": 8.14, "spin_orbit_coupling_included": false, "bare_ionisation_energy_eV": 11.62, "bare_electron_affinity_eV": 1.98}, "film": {"formula": "CaSe", "space_group": "Fm-3m", "lattice_lengths_A": [5.92, 5.92, 5.92], "face": "(100)", "cells_in_the_ending": 1, "outer_planes_before_relaxing": "CaSe, CaSe at 3.0 Å", "on_the_relaxed_bare_face": "each element's outermost atom lies at a depth of 0.0 Å for Se and 0.1 Å for Ca", "note": "The lattice lengths are the unstrained crystal's, and the bare levels the strained film's.", "hse06_gap_eV": 2.85, "r2scan_rvv10_gap_without_spin_orbit_coupling_eV": 2.46, "spin_orbit_coupling_included": true, "bare_ionisation_energy_eV": 5.1, "bare_electron_affinity_eV": 2.26}, "fit": "3 cells of CaSe(100) on 4 of MgF₂(100), with [001] along [001], in 55.5 Å² and 138 atoms; the film is strained by +3.3% and +2.2% in the plane and −0.8% along its normal", "values": {"valence_offset_eV": 6.18, "conduction_offset_eV": -0.61, "work_of_separation_J_per_m2": 0.45, "shortest_distance_across_A": 2.29, "interface_dipole_eV": -0.34, "alignment": "straddling (type I), with the lower conduction edge in CaSe and the higher valence edge in CaSe"}, "standard_errors": {}, "definitions": {"valence_offset_eV": "The film's valence edge less the substrate's.", "conduction_offset_eV": "The film's conduction edge less the substrate's.", "work_of_separation_J_per_m2": "The energy to part the interface into two relaxed slabs, with the film still strained.", "shortest_distance_across_A": "The shortest distance between an atom of the substrate and one of the film.", "interface_dipole_eV": "How far joining raises the film's levels against the substrate's, from where a common vacuum level puts them."}, "search": ["the learned potential PET-MAD, with D3's dispersion, relaxed 32 placings, and has a work of separation of 0.51 J/m² for this one", "MgF₂ ends, before relaxing and in one cell of its face, in F, Mg at 0.9 Å, F at 1.8 Å, F at 2.3 Å", "CaSe ends, before relaxing and in one cell of its face, in CaSe, CaSe at 3.0 Å"], "other_endings": [], "bonding": "shortest distance across 2.29 Å (Ca–F, the film's atom first); contacts within 1.17 times their covalent radii and 0.7 Å of both atoms' shortest: Ca–F 5.4 per nm² at 2.29–2.42 Å", "structure": {"cell_A": [[-6.053, 0.0, 0.0], [-3.027, -9.173, 0.0], [0.0, 0.0, 51.2]], "symbols": "F Mg F F Mg F F Mg F F Mg F F Mg F F Mg F F Mg F F Mg F F Mg F F Mg F F Mg F F Mg F F Mg F F Mg F F Mg F F Mg F F Mg F F Mg F F Mg F F Mg F F Mg F F Mg F F Mg F F Mg F F Mg F F Mg F F Mg F F Mg F F Mg F F Mg F F Mg F F Mg F Ca Se Ca Se Ca Se Ca Se Ca Se Ca Se Ca Se Ca Se Ca Se Ca Se Ca Se Ca Se Ca Se Ca Se Ca Se Ca Se Ca Se Ca Se Ca Se Ca Se Ca Se", "substrate_atoms": 96, "positions_from_the_learned_potential_A": [[-6.05, -2.95, 6.57], [-4.54, -2.35, 7.55], [-6.05, -1.28, 8.4], [-4.54, -3.63, 9.01], [-6.05, -4.58, 9.89], [-4.54, -0.93, 10.78], [-6.05, -3.21, 11.3], [-4.54, -2.29, 12.2], [-6.05, -1.39, 13.11], [-4.54, -3.68, 13.59], [-6.05, -4.59, 14.5], [-4.54, -0.9, 15.4], [-6.05, -3.2, 15.88], [-4.54, -2.29, 16.79], [-6.05, -1.39, 17.69], [-4.54, -3.68, 18.18], [-6.05, -4.59, 19.08], [-4.54, -0.9, 20.06], [-6.04, -3.24, 20.58], [-4.54, -2.29, 21.47], [-6.07, -1.38, 22.41], [-4.54, -3.58, 23.04], [-6.02, -4.73, 23.71], [-4.54, -0.83, 24.64], [-3.03, -2.95, 6.57], [-1.51, -2.35, 7.55], [-3.03, -1.28, 8.4], [-1.51, -3.63, 9.01], [-3.03, -4.58, 9.89], [-1.51, -0.93, 10.78], [-3.03, -3.21, 11.3], [-1.51, -2.29, 12.2], [-3.03, -1.39, 13.11], [-1.51, -3.68, 13.59], [-3.03, -4.59, 14.5], [-1.51, -0.9, 15.4], [-3.03, -3.2, 15.88], [-1.51, -2.29, 16.79], [-3.03, -1.39, 17.69], [-1.51, -3.68, 18.18], [-3.03, -4.59, 19.08], [-1.51, -0.92, 20.03], [-3.04, -3.24, 20.58], [-1.51, -2.3, 21.43], [-3.0, -1.38, 22.41], [-1.51, -3.64, 22.92], [-3.06, -4.73, 23.71], [-4.54, -8.78, 24.91], [-6.05, -7.53, 6.57], [-4.54, -6.94, 7.55], [-6.05, -5.86, 8.4], [-4.54, -8.22, 9.01], [-6.05, -9.17, 9.89], [-4.54, -5.51, 10.78], [-6.05, -7.8, 11.3], [-4.54, -6.88, 12.2], [-6.05, -5.97, 13.11], [-4.54, -8.27, 13.59], [-3.03, 0.0, 14.5], [-4.54, -5.49, 15.4], [-6.05, -7.78, 15.88], [-4.54, -6.88, 16.79], [-6.05, -5.97, 17.69], [-4.54, -8.27, 18.18], [-3.03, 0.0, 19.08], [-4.54, -5.49, 19.99], [-6.07, -7.8, 20.47], [-4.54, -6.87, 21.34], [-6.1, -5.93, 22.2], [-4.54, -8.34, 22.61], [-6.06, -9.1, 23.72], [-4.54, -5.84, 24.25], [-3.03, -7.53, 6.57], [-7.57, -6.94, 7.55], [-3.03, -5.86, 8.4], [-7.57, -8.22, 9.01], [-3.03, -9.17, 9.89], [-7.57, -5.51, 10.78], [-3.03, -7.8, 11.3], [-7.57, -6.88, 12.2], [-3.03, -5.97, 13.11], [-7.57, -8.27, 13.59], [0.0, 0.0, 14.5], [-7.57, -5.49, 15.4], [-3.03, -7.78, 15.88], [-7.57, -6.88, 16.79], [-3.03, -5.97, 17.69], [-7.57, -8.27, 18.18], [0.0, 0.0, 19.08], [-7.57, -5.49, 19.96], [-3.02, -7.8, 20.47], [-7.57, -6.88, 21.31], [-2.98, -5.94, 22.2], [-7.57, -8.11, 22.92], [-3.02, -9.1, 23.72], [-7.56, -5.16, 24.82], [-4.52, -1.67, 44.52], [-1.49, -1.67, 44.63], [-1.49, -1.67, 41.69], [-4.52, -1.68, 41.65], [-4.52, -1.68, 38.74], [-1.5, -1.68, 38.74], [-1.5, -1.68, 35.8], [-4.52, -1.68, 35.8], [-4.52, -1.68, 32.86], [-1.5, -1.68, 32.86], [-1.49, -1.69, 29.87], [-4.52, -1.66, 29.94], [-4.52, -1.64, 26.97], [-1.5, -1.81, 26.96], [-7.55, -4.73, 44.52], [-4.52, -4.73, 44.63], [-4.52, -4.73, 41.69], [-7.55, -4.73, 41.65], [-7.55, -4.73, 38.74], [-4.52, -4.73, 38.74], [-4.52, -4.73, 35.8], [-7.55, -4.73, 35.8], [-7.55, -4.73, 32.86], [-4.52, -4.73, 32.86], [-4.52, -4.7, 29.91], [-7.55, -4.75, 29.99], [-7.55, -4.75, 27.12], [-4.52, -4.65, 27.0], [-4.52, -7.79, 44.52], [-7.55, -7.79, 44.63], [-7.55, -7.79, 41.69], [-4.52, -7.79, 41.65], [-4.52, -7.79, 38.74], [-7.55, -7.79, 38.74], [-7.55, -7.79, 35.8], [-4.52, -7.79, 35.8], [-4.52, -7.79, 32.86], [-7.55, -7.79, 32.86], [-7.55, -7.81, 29.9], [-4.52, -7.79, 29.93], [-4.52, -7.77, 27.01], [-7.55, -7.77, 26.97]], "relaxed_positions_A": [[-6.05, -2.95, 6.57], [-4.54, -2.35, 7.55], [-6.05, -1.28, 8.4], [-4.54, -3.63, 9.01], [-6.05, -4.58, 9.89], [-4.54, -0.93, 10.78], [-6.05, -3.21, 11.3], [-4.54, -2.29, 12.2], [-6.05, -1.39, 13.11], [-4.54, -3.68, 13.59], [-6.05, -4.59, 14.5], [-4.54, -0.9, 15.4], [-6.05, -3.2, 15.88], [-4.54, -2.29, 16.79], [-6.05, -1.39, 17.69], [-4.54, -3.68, 18.18], [-6.05, -4.59, 19.08], [-4.54, -0.91, 20.05], [-6.04, -3.22, 20.56], [-4.54, -2.29, 21.49], [-6.07, -1.38, 22.4], [-4.54, -3.61, 23.02], [-6.01, -4.75, 23.72], [-4.54, -0.86, 24.6], [-3.03, -2.95, 6.57], [-1.51, -2.35, 7.55], [-3.03, -1.28, 8.4], [-1.51, -3.63, 9.01], [-3.03, -4.58, 9.89], [-1.51, -0.93, 10.78], [-3.03, -3.21, 11.3], [-1.51, -2.29, 12.2], [-3.03, -1.39, 13.11], [-1.51, -3.68, 13.59], [-3.03, -4.59, 14.5], [-1.51, -0.9, 15.4], [-3.03, -3.2, 15.88], [-1.51, -2.29, 16.79], [-3.03, -1.39, 17.69], [-1.51, -3.68, 18.18], [-3.03, -4.59, 19.08], [-1.51, -0.93, 20.01], [-3.04, -3.22, 20.56], [-1.51, -2.31, 21.45], [-3.01, -1.38, 22.4], [-1.51, -3.65, 22.91], [-3.07, -4.75, 23.73], [-4.54, -8.77, 24.88], [-6.05, -7.53, 6.57], [-4.54, -6.94, 7.55], [-6.05, -5.86, 8.4], [-4.54, -8.22, 9.01], [-6.05, -9.17, 9.89], [-4.54, -5.51, 10.78], [-6.05, -7.8, 11.3], [-4.54, -6.88, 12.2], [-6.05, -5.97, 13.11], [-4.54, -8.27, 13.59], [-3.03, 0.0, 14.5], [-4.54, -5.49, 15.4], [-6.05, -7.78, 15.88], [-4.54, -6.88, 16.79], [-6.05, -5.97, 17.69], [-4.54, -8.27, 18.18], [-3.03, 0.0, 19.08], [-4.54, -5.5, 19.97], [-6.06, -7.79, 20.45], [-4.54, -6.85, 21.37], [-6.11, -5.91, 22.16], [-4.54, -8.36, 22.58], [-6.06, -9.09, 23.72], [-4.54, -5.93, 24.16], [-3.03, -7.53, 6.57], [-7.57, -6.94, 7.55], [-3.03, -5.86, 8.4], [-7.57, -8.22, 9.01], [-3.03, -9.17, 9.89], [-7.57, -5.51, 10.78], [-3.03, -7.8, 11.3], [-7.57, -6.88, 12.2], [-3.03, -5.97, 13.11], [-7.57, -8.27, 13.59], [0.0, 0.0, 14.5], [-7.57, -5.49, 15.4], [-3.03, -7.78, 15.88], [-7.57, -6.88, 16.79], [-3.03, -5.97, 17.69], [-7.57, -8.27, 18.18], [0.0, 0.0, 19.08], [-7.57, -5.5, 19.93], [-3.02, -7.79, 20.45], [-7.57, -6.88, 21.31], [-2.97, -5.91, 22.17], [-7.56, -8.12, 22.89], [-3.01, -9.1, 23.72], [-7.56, -5.2, 24.79], [-4.52, -1.65, 44.41], [-1.5, -1.65, 44.52], [-1.49, -1.65, 41.58], [-4.53, -1.65, 41.54], [-4.53, -1.65, 38.63], [-1.5, -1.65, 38.63], [-1.5, -1.65, 35.69], [-4.53, -1.65, 35.69], [-4.53, -1.65, 32.76], [-1.5, -1.65, 32.76], [-1.5, -1.66, 29.8], [-4.53, -1.64, 29.83], [-4.53, -1.61, 26.89], [-1.5, -1.8, 26.89], [-7.55, -4.71, 44.41], [-4.52, -4.71, 44.52], [-4.52, -4.71, 41.58], [-7.55, -4.71, 41.54], [-7.55, -4.71, 38.63], [-4.53, -4.71, 38.63], [-4.53, -4.71, 35.69], [-7.55, -4.71, 35.69], [-7.55, -4.71, 32.76], [-4.53, -4.71, 32.76], [-4.53, -4.68, 29.82], [-7.55, -4.74, 29.88], [-7.55, -4.74, 27.04], [-4.53, -4.6, 26.83], [-4.52, -7.77, 44.41], [-7.55, -7.77, 44.52], [-7.55, -7.77, 41.58], [-4.53, -7.77, 41.54], [-4.53, -7.77, 38.63], [-7.55, -7.77, 38.63], [-7.55, -7.77, 35.69], [-4.53, -7.77, 35.69], [-4.53, -7.77, 32.76], [-7.55, -7.77, 32.76], [-7.55, -7.79, 29.81], [-4.53, -7.75, 29.81], [-4.53, -7.72, 26.92], [-7.56, -7.76, 26.84]], "largest_force_eV_per_A": 0.076}, "notes_on_the_results": {"warnings": ["The joined cell has rearranged, moving an atom of F in MgF₂ by 1.3 Å, and another search could end elsewhere."]}, "run_times": ["structure search with the learned potential PET-MAD and D3 (138 atoms): 188 s on 16 vCPUs (Intel Xeon).", "r²SCAN+rVV10 potentials and edges of a bulk crystal in our DFT code, 2 runs (2 to 6 atoms): 3 to 9 s each on 16 vCPUs (AMD EPYC).", "HSE06 band edges of a bulk crystal in our DFT code, 2 runs (2 to 6 atoms): 5 s each on 16 vCPUs (AMD EPYC, Intel Xeon).", "r²SCAN+rVV10 relaxation of a slab in our DFT code, 3 runs (42 to 138 atoms): 42 to 1,004 s each on 16 vCPUs (Intel Xeon).", "r²SCAN+rVV10 single point of a slab in our DFT code, 3 runs (42 to 138 atoms): 23 to 109 s each on 16 vCPUs (AMD EPYC, Intel Xeon)."]}